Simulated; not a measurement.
{"series": "Reactions of Rh(C2H4)2(acac) in the gas: exchange at Rh–acac", "what_changes": "the other molecule", "about": "These values are gathered from the members' own records, and the series may have further members that aren't given here. A pair of members is compared in the methods that have both. The methods disagree on it if two put it in opposite orders, each by more than any stated margin, and it's otherwise too close to tell if one is within that margin. Signs are counted likewise. A percentage is null where the mean size is within the margin. Agreement between methods doesn't show that they're right.", "quantities": [{"quantity": "the reaction's enthalpy at 298 K, in kJ/mol", "methods_and_checks": ["Single points in def2-TZVPD in PySCF, on ωB97X-D3(BJ) structures (or in a few cases ωB97X-V's) that the learned potential OrbMol-v2 proposed, with harmonic thermal terms. Each is one reaction of free molecules in the gas, which was listed by rule, and the pair may react faster in another way. Against measurements on small molecules, ωB97M-V missed three of our five marks. Its reaction enthalpies are off by 7 kJ/mol on average (8%) in 27 cases with no transition metal, which passed, and by 20 (24%) in 14 with one, which missed. Its 16 rates of abstraction are off threefold on average, which passed. Its 12 other rates are off twentyfold, and their changes between like cases by 106%, which missed. The worst are its only two of transition metals: Ti(NMe2)4 with NH3 is ten million times too slow, for no known reason, and Fe(CO)4 with H2, which changes spin, 20,000 times too fast. Its 20 activation energies are off by 7 kJ/mol (42%), which missed. In that order CCSD(T), which lacks that Ti case, is off by 6%, 16%, elevenfold, eightfold and 21%. Four more cases have no calculated rate. Nearly all the rates are of silanes and germanes, and none is of Mo, W, Ru, Rh or Ir, nor of an exchange between centres, a silylation, an addition to an oxo or a transfer of O."], "members": [{"member": "Rh(C2H4)2(acac) + Al(CH3)3 → Rh(C2H4)2(CH3) + Al(acac)(CH3)2 (acac is acetylacetonate, C5H7O2)", "note": "Its own record has doubts.", "ωB97M-V": -83.7, "PW6B95-D3(BJ)": -91.1, "PBE0-D3(BJ)": -90.1, "r²SCAN-D4": -89.0}, {"member": "Rh(C2H4)2(acac) + AlCl3 → Rh(C2H4)2Cl + Al(acac)Cl2 (acac is acetylacetonate, C5H7O2)", "note": "Its own record has doubts.", "ωB97M-V": -78.5, "PW6B95-D3(BJ)": -86.8, "PBE0-D3(BJ)": -85.7, "r²SCAN-D4": -78.6}, {"member": "Rh(C2H4)2(acac) + AlH3 → RhH(C2H4)2 + AlH2(acac) (acac is acetylacetonate, C5H7O2)", "note": "Its own record has doubts.", "ωB97M-V": -124.3, "PW6B95-D3(BJ)": -129.4, "PBE0-D3(BJ)": -131.1, "r²SCAN-D4": -125.9}, {"member": "Rh(C2H4)2(acac) + BH3 → RhH(C2H4)2 + BH2OC(CH3)(CHC(CH3)(O)) (acac is acetylacetonate, C5H7O2)", "ωB97M-V": -42.8, "PW6B95-D3(BJ)": -51.1, "PBE0-D3(BJ)": -56.5, "r²SCAN-D4": -41.1}, {"member": "Rh(C2H4)2(acac) + CH3OH → Rh(C2H4)2(CH3O) + Hacac (acac is acetylacetonate, C5H7O2)", "ωB97M-V": 134.5, "PW6B95-D3(BJ)": 129.1, "PBE0-D3(BJ)": 123.7, "r²SCAN-D4": 123.7}, {"member": "Rh(C2H4)2(acac) + GeH4 → RhH(C2H4)2 + GeH3OC(CH3)(CHC(CH3)(O)) (acac is acetylacetonate, C5H7O2)", "note": "Its own record has doubts.", "ωB97M-V": 150.1, "PW6B95-D3(BJ)": 149.2, "PBE0-D3(BJ)": 147.8, "r²SCAN-D4": 162.0}, {"member": "Rh(C2H4)2(acac) + HBr → Rh(C2H4)2Br + Hacac (acac is acetylacetonate, C5H7O2)", "ωB97M-V": 41.9, "PW6B95-D3(BJ)": 32.8, "PBE0-D3(BJ)": 26.8, "r²SCAN-D4": 42.5}, {"member": "Rh(C2H4)2(acac) + HCOOH → Rh(C2H4)2(HCOO) + Hacac (acac is acetylacetonate, C5H7O2)", "ωB97M-V": 44.6, "PW6B95-D3(BJ)": 44.1, "PBE0-D3(BJ)": 43.1, "r²SCAN-D4": 44.1}, {"member": "Rh(C2H4)2(acac) + HCl → Rh(C2H4)2Cl + Hacac (acac is acetylacetonate, C5H7O2)", "ωB97M-V": 57.6, "PW6B95-D3(BJ)": 49.5, "PBE0-D3(BJ)": 44.0, "r²SCAN-D4": 56.9}, {"member": "Rh(C2H4)2(acac) + HI → Rh(C2H4)2I + Hacac (acac is acetylacetonate, C5H7O2)", "ωB97M-V": 36.7, "PW6B95-D3(BJ)": 25.1, "PBE0-D3(BJ)": 18.4, "r²SCAN-D4": 36.3}, {"member": "Rh(C2H4)2(acac) + N2H4 → Rh(NH2NH)(C2H4)2 + Hacac (acac is acetylacetonate, C5H7O2)", "note": "Its own record has doubts.", "ωB97M-V": 96.0, "PW6B95-D3(BJ)": 90.4, "PBE0-D3(BJ)": 81.1, "r²SCAN-D4": 80.9}, {"member": "Rh(C2H4)2(acac) + PH3 → Rh(C2H4)2(PH2) + Hacac (acac is acetylacetonate, C5H7O2)", "ωB97M-V": 86.4, "PW6B95-D3(BJ)": 74.6, "PBE0-D3(BJ)": 62.3, "r²SCAN-D4": 74.2}, {"member": "Rh(C2H4)2(acac) + Si2H6 → Rh(C2H4)2(SiH3) + SiH3OC(CH3)(CHC(CH3)(O)) (acac is acetylacetonate, C5H7O2)", "note": "Its own record has doubts.", "ωB97M-V": 24.5, "PW6B95-D3(BJ)": 22.9, "PBE0-D3(BJ)": 29.7, "r²SCAN-D4": 37.2}, {"member": "Rh(C2H4)2(acac) + Si2H6 → RhH(C2H4)2 + CH3C(O)CHC(CH3)OSiH2SiH3 (acac is acetylacetonate, C5H7O2)", "ωB97M-V": 96.7, "PW6B95-D3(BJ)": 96.0, "PBE0-D3(BJ)": 97.0, "r²SCAN-D4": 111.1}, {"member": "Rh(C2H4)2(acac) + SiH2Cl2 → Rh(C2H4)2Cl + SiH2ClOC(CH3)(CHC(CH3)(O)) (acac is acetylacetonate, C5H7O2)", "ωB97M-V": 71.1, "PW6B95-D3(BJ)": 63.0, "PBE0-D3(BJ)": 66.3, "r²SCAN-D4": 76.2}, {"member": "Rh(C2H4)2(acac) + SiH3N(CH3)2 → Rh(N(CH3)2)(C2H4)2 + SiH3OC(CH3)(CHC(CH3)(O)) (acac is acetylacetonate, C5H7O2)", "ωB97M-V": 159.1, "PW6B95-D3(BJ)": 150.0, "PBE0-D3(BJ)": 151.1, "r²SCAN-D4": 151.9}, {"member": "Rh(C2H4)2(acac) + SiH4 → Rh(C2H4)2(SiH3) + Hacac (acac is acetylacetonate, C5H7O2)", "ωB97M-V": 73.2, "PW6B95-D3(BJ)": 64.5, "PBE0-D3(BJ)": 52.6, "r²SCAN-D4": 69.0}, {"member": "Rh(C2H4)2(acac) + Zn(C2H5)2 → Rh(C2H4)2(C2H5) + Zn(C2H5)(acac) (acac is acetylacetonate, C5H7O2)", "ωB97M-V": 10.4, "PW6B95-D3(BJ)": 7.7, "PBE0-D3(BJ)": 4.9, "r²SCAN-D4": 5.9}], "agreement": {"margin": 4.0, "all methods": {"on_each_member's_sign": {"agree": 18, "disagree": 0}, "on_each_pair's_order": {"agree": 145, "disagree": 2, "too_close_to_tell": 6}}, "PW6B95-D3(BJ) against ωB97M-V": {"on_each_member's_sign": {"agree": 18, "disagree": 0}, "on_each_pair's_order": {"agree": 148, "disagree": 0, "too_close_to_tell": 5}, "mean_difference": -6.28, "mean_absolute_difference_as_percent_of_the_mean_size": 8.0, "mean_absolute_difference_in_changes_between_members_as_percent_of_their_mean_size": 4.6}, "PBE0-D3(BJ) against ωB97M-V": {"on_each_member's_sign": {"agree": 18, "disagree": 0}, "on_each_pair's_order": {"agree": 145, "disagree": 1, "too_close_to_tell": 7}, "mean_difference": -9.34, "mean_absolute_difference_as_percent_of_the_mean_size": 12.7, "mean_absolute_difference_in_changes_between_members_as_percent_of_their_mean_size": 9.7}, "r²SCAN-D4 against ωB97M-V": {"on_each_member's_sign": {"agree": 18, "disagree": 0}, "on_each_pair's_order": {"agree": 147, "disagree": 1, "too_close_to_tell": 5}, "mean_difference": -0.9, "mean_absolute_difference_as_percent_of_the_mean_size": 7.7, "mean_absolute_difference_in_changes_between_members_as_percent_of_their_mean_size": 10.1}}}, {"quantity": "the enthalpy of the fastest path's highest saddle over the free reactants at 298 K, in kJ/mol", "methods_and_checks": ["Single points in def2-TZVPD in PySCF, on ωB97X-D3(BJ) structures (or in a few cases ωB97X-V's) that the learned potential OrbMol-v2 proposed, with harmonic thermal terms. Each is one reaction of free molecules in the gas, which was listed by rule, and the pair may react faster in another way. Against measurements on small molecules, ωB97M-V missed three of our five marks. Its reaction enthalpies are off by 7 kJ/mol on average (8%) in 27 cases with no transition metal, which passed, and by 20 (24%) in 14 with one, which missed. Its 16 rates of abstraction are off threefold on average, which passed. Its 12 other rates are off twentyfold, and their changes between like cases by 106%, which missed. The worst are its only two of transition metals: Ti(NMe2)4 with NH3 is ten million times too slow, for no known reason, and Fe(CO)4 with H2, which changes spin, 20,000 times too fast. Its 20 activation energies are off by 7 kJ/mol (42%), which missed. In that order CCSD(T), which lacks that Ti case, is off by 6%, 16%, elevenfold, eightfold and 21%. Four more cases have no calculated rate. Nearly all the rates are of silanes and germanes, and none is of Mo, W, Ru, Rh or Ir, nor of an exchange between centres, a silylation, an addition to an oxo or a transfer of O."], "members": [{"member": "Rh(C2H4)2(acac) + Al(CH3)3 → Rh(C2H4)2(CH3) + Al(acac)(CH3)2 (acac is acetylacetonate, C5H7O2)", "note": "Its own record has doubts.", "ωB97M-V": -73.9, "PW6B95-D3(BJ)": -81.1, "PBE0-D3(BJ)": -70.0, "r²SCAN-D4": -73.4}, {"member": "Rh(C2H4)2(acac) + AlH3 → RhH(C2H4)2 + AlH2(acac) (acac is acetylacetonate, C5H7O2)", "note": "Its own record has doubts.", "ωB97M-V": -154.9, "PW6B95-D3(BJ)": -156.6, "PBE0-D3(BJ)": -158.8, "r²SCAN-D4": -156.1}, {"member": "Rh(C2H4)2(acac) + GeH4 → RhH(C2H4)2 + GeH3OC(CH3)(CHC(CH3)(O)) (acac is acetylacetonate, C5H7O2)", "note": "Its own record has doubts.", "ωB97M-V": 127.3, "PW6B95-D3(BJ)": 130.7, "PBE0-D3(BJ)": 131.1, "r²SCAN-D4": 125.5}, {"member": "Rh(C2H4)2(acac) + HBr → Rh(C2H4)2Br + Hacac (acac is acetylacetonate, C5H7O2)", "ωB97M-V": 12.3, "PW6B95-D3(BJ)": 15.5, "PBE0-D3(BJ)": 6.4, "r²SCAN-D4": 5.3}, {"member": "Rh(C2H4)2(acac) + HCOOH → Rh(C2H4)2(HCOO) + Hacac (acac is acetylacetonate, C5H7O2)", "ωB97M-V": -7.5, "PW6B95-D3(BJ)": -3.1, "PBE0-D3(BJ)": -9.5, "r²SCAN-D4": -16.9}, {"member": "Rh(C2H4)2(acac) + HCl → Rh(C2H4)2Cl + Hacac (acac is acetylacetonate, C5H7O2)", "ωB97M-V": 22.5, "PW6B95-D3(BJ)": 24.2, "PBE0-D3(BJ)": 15.9, "r²SCAN-D4": 12.6}, {"member": "Rh(C2H4)2(acac) + PH3 → Rh(C2H4)2(PH2) + Hacac (acac is acetylacetonate, C5H7O2)", "ωB97M-V": 85.3, "PW6B95-D3(BJ)": 79.0, "PBE0-D3(BJ)": 58.1, "r²SCAN-D4": 62.1}, {"member": "Rh(C2H4)2(acac) + Si2H6 → Rh(C2H4)2(SiH3) + SiH3OC(CH3)(CHC(CH3)(O)) (acac is acetylacetonate, C5H7O2)", "note": "Its own record has doubts.", "ωB97M-V": 50.0, "PW6B95-D3(BJ)": 43.0, "PBE0-D3(BJ)": 49.4, "r²SCAN-D4": 48.3}, {"member": "Rh(C2H4)2(acac) + Si2H6 → RhH(C2H4)2 + CH3C(O)CHC(CH3)OSiH2SiH3 (acac is acetylacetonate, C5H7O2)", "ωB97M-V": 83.5, "PW6B95-D3(BJ)": 76.9, "PBE0-D3(BJ)": 78.0, "r²SCAN-D4": 79.5}, {"member": "Rh(C2H4)2(acac) + SiH2Cl2 → Rh(C2H4)2Cl + SiH2ClOC(CH3)(CHC(CH3)(O)) (acac is acetylacetonate, C5H7O2)", "ωB97M-V": 54.7, "PW6B95-D3(BJ)": 55.8, "PBE0-D3(BJ)": 58.4, "r²SCAN-D4": 60.0}, {"member": "Rh(C2H4)2(acac) + SiH3N(CH3)2 → Rh(N(CH3)2)(C2H4)2 + SiH3OC(CH3)(CHC(CH3)(O)) (acac is acetylacetonate, C5H7O2)", "ωB97M-V": 48.1, "PW6B95-D3(BJ)": 50.6, "PBE0-D3(BJ)": 58.1, "r²SCAN-D4": 55.2}, {"member": "Rh(C2H4)2(acac) + SiH4 → Rh(C2H4)2(SiH3) + Hacac (acac is acetylacetonate, C5H7O2)", "ωB97M-V": 106.8, "PW6B95-D3(BJ)": 102.7, "PBE0-D3(BJ)": 91.0, "r²SCAN-D4": 89.8}], "agreement": {"margin": 4.0, "all methods": {"on_each_member's_sign": {"agree": 11, "disagree": 0, "too_close_to_tell": 1}, "on_each_pair's_order": {"agree": 61, "disagree": 0, "too_close_to_tell": 5}}, "PW6B95-D3(BJ) against ωB97M-V": {"on_each_member's_sign": {"agree": 11, "disagree": 0, "too_close_to_tell": 1}, "on_each_pair's_order": {"agree": 64, "disagree": 0, "too_close_to_tell": 2}, "mean_difference": -1.38, "mean_absolute_difference_as_percent_of_the_mean_size": 6.0, "mean_absolute_difference_in_changes_between_members_as_percent_of_their_mean_size": 6.1}, "PBE0-D3(BJ) against ωB97M-V": {"on_each_member's_sign": {"agree": 12, "disagree": 0}, "on_each_pair's_order": {"agree": 61, "disagree": 0, "too_close_to_tell": 5}, "mean_difference": -3.84, "mean_absolute_difference_as_percent_of_the_mean_size": 10.8, "mean_absolute_difference_in_changes_between_members_as_percent_of_their_mean_size": 12.4}, "r²SCAN-D4 against ωB97M-V": {"on_each_member's_sign": {"agree": 12, "disagree": 0}, "on_each_pair's_order": {"agree": 63, "disagree": 0, "too_close_to_tell": 3}, "mean_difference": -5.19, "mean_absolute_difference_as_percent_of_the_mean_size": 10.7, "mean_absolute_difference_in_changes_between_members_as_percent_of_their_mean_size": 11.4}}}]}